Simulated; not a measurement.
{"material": "P4₂/mcm AgTaF₆(001) on P2₁/c TaON(100)", "family": "junctions of semiconductors and insulators", "design": {"substrate": "TaON", "film": "AgTaF6", "fit": 1}, "method": "One abrupt interface between two stoichiometric slabs in vacuum, at 0 K, with the film strained to the substrate. Each crystal was relaxed beforehand in r²SCAN+rVV10 in VASP. The learned potential PET-MAD ranked its faces and endings, and with D3 chose the arrangement, and but for a ferromagnet set the film's thinning and inner displacements and each slab's far face, which DFT holds as they are. r²SCAN+rVV10 in our DFT code (PAW, 480 eV, dipole correction) relaxed up to 6 Å on each side of the interface, and the same atoms of each slab alone, for up to three pairs of endings. The values are those of the pair with the highest work of separation less what its two cuts cost in the potential. Band edges are those of the unstrained bulk crystals in HSE06, plus any spin–orbit shift from r²SCAN in VASP, lined up by the atoms' potentials in each slab's middle, and followed to the interface along any field there.", "check_against_measurements": {"summary": "The valence offsets were compared with published measurements on 103 pairs, whatever face was measured, and the conduction offsets on 40, many of them derived from measured gaps. They were 0.91 and 0.93 eV off (root mean square). Half of the valence offsets were within 0.38 eV, but 19 missed by over 1 eV, and the worst by 3.9 eV. Sorted afterwards, those with a face that is said to be made neutral by a partly filled plane, or with a warning of a field, did no better than predicting no change, and those with a gap of over 6 eV were about 1.2 eV off. The work and the dipole are unchecked. About a fifth of the library was added after this comparison: most of its magnets, ordered alloys and semimetals, every crystal of over 24 atoms, and those with Pr, Nd or a noble gas.", "properties": {"valence offset": {"bar": "missed, with a mean error in a change of 0.92 eV, against a bar of 0.35 and 1.76 for predicting no change", "least_change_taken_as_resolved": "0.95 eV"}, "conduction offset": {"bar": "missed, with a mean error in a change of 0.70 eV, against a bar of 0.35 and 1.42 for predicting no change", "least_change_taken_as_resolved": "0.95 eV"}}}, "warnings": ["AgTaF₆'s bare levels, and so the dipole, are those of its partly filled plane, and may be far from a real surface's.", "Nothing tests whether the two crystals would react, or whether this interface could be grown. Other faces, endings or oxygen contents can give very different values."], "caution": "Some of these results are doubtful; see the notes after them.", "substrate": {"formula": "TaON", "space_group": "P2_1/c", "lattice_lengths_A": [4.957, 5.031, 5.174], "face": "(100)", "cells_in_the_ending": 1, "outer_planes_before_relaxing": "O₂, Ta₂ at 1.1 Å, N₂ at 1.9 Å, N₂ at 2.4 Å", "hse06_gap_eV": 3.08, "spin_orbit_coupling_included": true, "bare_ionisation_energy_eV": 7.83, "bare_electron_affinity_eV": 4.76}, "film": {"formula": "AgTaF6", "space_group": "P4_2/mcm", "lattice_lengths_A": [4.951, 4.951, 9.277], "face": "(001)", "cells_in_the_ending": 2, "outer_planes_before_relaxing": "Ag, F₄ at 1.0 Å, Ta₂F₄ at 2.3 Å", "hse06_gap_eV": 5.2, "spin_orbit_coupling_included": true, "bare_ionisation_energy_eV": 8.35, "bare_electron_affinity_eV": 3.15}, "fit": "2 cells of AgTaF₆(001) on 2 of TaON(100), with [100] along [001], in 52.1 Å² and 160 atoms; the film is strained by +4.5% and +1.6% in the plane and −3.4% along its normal", "values": {"valence_offset_eV": -1.32, "conduction_offset_eV": 0.8, "work_of_separation_J_per_m2": 1.28, "shortest_distance_across_A": 1.99, "interface_dipole_eV": -0.81, "alignment": "straddling (type I), with the lower conduction edge in TaON and the higher valence edge in TaON"}, "standard_errors": {}, "definitions": {"valence_offset_eV": "The film's valence edge less the substrate's.", "conduction_offset_eV": "The film's conduction edge less the substrate's.", "work_of_separation_J_per_m2": "The energy to part the interface into two relaxed slabs, with the film still strained.", "shortest_distance_across_A": "The shortest distance between an atom of the substrate and one of the film.", "interface_dipole_eV": "How far joining raises the film's levels against the substrate's, from where a common vacuum level puts them."}, "search": ["the learned potential PET-MAD, with D3's dispersion, relaxed 32 placings, and has a work of separation of 0.93 J/m² for this one", "TaON ends, before relaxing and in one cell of its face, in O₂, Ta₂ at 1.1 Å, N₂ at 1.9 Å, N₂ at 2.4 Å", "AgTaF₆(001) is made neutral by a partly filled outer plane, and ends, before relaxing and in 2 cells of its face, in Ag, F₄ at 1.0 Å, Ta₂F₄ at 2.3 Å"], "other_endings": [], "bonding": "shortest distance across 1.99 Å (Ta–O, the film's atom first); contacts within 1.17 times their covalent radii and 0.7 Å of both atoms' shortest: Ta–O 1.9 per nm² at 1.99 Å, F–Ta 7.7 per nm² at 2.14–2.29 Å, Ag–O 1.9 per nm² at 2.26 Å", "structure": {"cell_A": [[0.0, 5.174, 0.0], [-10.063, 0.0, 0.0], [0.0, 0.0, 50.4]], "symbols": "O O Ta Ta N N N N Ta Ta O O O O Ta Ta N N N N Ta Ta O O O O Ta Ta N N N N Ta Ta O O O O Ta Ta N N N N Ta Ta O O O O Ta Ta N N N N Ta Ta O O O O Ta Ta N N N N Ta Ta O O O O Ta Ta N N N N Ta Ta O O O O Ta Ta N N N N Ta Ta O O Ag F F F F Ta F F Ta F F F F F F Ag Ag F F F F Ta F F Ta F F F F F F Ag Ag F F F F Ta F F Ta F F F F F F Ag Ag F F F F Ta F F Ta F F F F F F Ag", "substrate_atoms": 96, "positions_from_the_learned_potential_A": [[-3.86, 0.21, 7.13], [-3.68, 2.8, 7.13], [-4.67, 3.99, 8.27], [-2.87, 1.4, 8.27], [-1.26, 0.17, 8.86], [-1.25, 2.76, 8.86], [-3.74, 0.06, 9.61], [-3.81, 2.64, 9.61], [-0.28, 1.4, 10.23], [-2.24, 3.99, 10.23], [-0.88, 4.88, 11.35], [-1.64, 2.29, 11.35], [-4.17, 1.37, 12.01], [-3.37, 3.96, 12.01], [-4.81, 4.83, 13.11], [-2.74, 2.24, 13.11], [-1.29, 1.0, 13.84], [-1.23, 3.58, 13.84], [-3.74, 0.89, 14.4], [-3.81, 3.47, 14.4], [-0.22, 2.23, 15.13], [-2.29, 4.81, 15.13], [-0.86, 0.5, 16.26], [-1.65, 3.08, 16.26], [-4.17, 2.21, 16.87], [-3.38, 4.8, 16.87], [-4.81, 0.48, 18.0], [-2.74, 3.06, 18.0], [-1.29, 1.82, 18.73], [-1.23, 4.41, 18.73], [-3.74, 1.71, 19.29], [-3.81, 4.3, 19.29], [-0.22, 3.05, 20.02], [-2.29, 0.46, 20.02], [-0.86, 1.34, 21.13], [-1.65, 3.92, 21.13], [-4.15, 3.01, 21.76], [-3.39, 0.42, 21.76], [-4.77, 1.29, 22.89], [-2.77, 3.89, 22.9], [-1.28, 2.66, 23.57], [-1.24, 0.08, 23.56], [-3.75, 2.51, 24.22], [-3.8, 5.11, 24.23], [-0.34, 3.91, 24.92], [-2.19, 1.3, 24.91], [-1.14, 2.46, 26.04], [-1.41, 5.04, 26.01], [-8.89, 0.21, 7.13], [-8.71, 2.8, 7.13], [-9.71, 3.99, 8.27], [-7.91, 1.4, 8.27], [-6.3, 0.17, 8.86], [-6.28, 2.76, 8.86], [-8.77, 0.06, 9.61], [-8.84, 2.64, 9.61], [-5.31, 1.4, 10.23], [-7.27, 3.99, 10.23], [-5.91, 4.88, 11.35], [-6.67, 2.29, 11.35], [-9.21, 1.37, 12.01], [-8.4, 3.96, 12.01], [-9.84, 4.83, 13.11], [-7.77, 2.24, 13.11], [-6.32, 1.0, 13.84], [-6.26, 3.58, 13.84], [-8.77, 0.89, 14.4], [-8.84, 3.47, 14.4], [-5.26, 2.23, 15.13], [-7.32, 4.81, 15.13], [-5.9, 0.5, 16.26], [-6.68, 3.08, 16.26], [-9.2, 2.21, 16.87], [-8.41, 4.8, 16.87], [-9.84, 0.48, 18.0], [-7.77, 3.06, 18.0], [-6.32, 1.82, 18.73], [-6.26, 4.41, 18.73], [-8.77, 1.71, 19.29], [-8.84, 4.3, 19.29], [-5.26, 3.05, 20.02], [-7.32, 0.46, 20.02], [-5.89, 1.33, 21.12], [-6.69, 3.92, 21.12], [-9.19, 3.01, 21.76], [-8.43, 0.43, 21.76], [-9.81, 1.31, 22.9], [-7.82, 3.89, 22.89], [-6.32, 2.65, 23.54], [-6.26, 0.06, 23.55], [-8.78, 2.53, 24.22], [-8.84, 5.12, 24.23], [-5.34, 3.85, 24.87], [-7.24, 1.31, 24.86], [-6.09, 2.35, 26.0], [-6.48, 4.94, 25.98], [-0.99, 0.13, 43.04], [-2.62, 3.76, 43.27], [-4.5, 1.97, 43.26], [-7.53, 3.47, 43.27], [-9.41, 1.68, 43.26], [-3.66, 2.89, 41.88], [-2.28, 1.55, 41.71], [-4.9, 4.3, 41.76], [-8.36, 2.55, 41.87], [-7.11, 1.15, 41.75], [-9.74, 3.9, 41.71], [-4.62, 1.91, 40.57], [-2.55, 3.91, 40.66], [-9.46, 1.55, 40.64], [-7.39, 3.55, 40.58], [-0.99, 0.14, 39.5], [-6.02, 0.14, 39.59], [-2.51, 1.78, 38.67], [-4.44, 3.71, 38.68], [-7.55, 1.78, 38.67], [-9.47, 3.71, 38.68], [-3.48, 2.75, 37.34], [-2.13, 4.12, 37.34], [-4.83, 1.38, 37.34], [-8.51, 2.75, 37.34], [-7.16, 4.12, 37.34], [-9.86, 1.38, 37.34], [-4.45, 3.72, 36.02], [-2.52, 1.78, 36.02], [-9.48, 3.72, 36.02], [-7.55, 1.78, 36.02], [-0.97, 0.16, 35.11], [-6.0, 0.16, 35.11], [-2.5, 3.73, 34.18], [-4.47, 1.77, 34.18], [-7.53, 3.73, 34.18], [-9.5, 1.77, 34.18], [-3.48, 2.75, 32.86], [-2.14, 1.39, 32.86], [-4.82, 4.11, 32.86], [-8.51, 2.75, 32.86], [-7.17, 1.39, 32.86], [-9.85, 4.11, 32.86], [-4.48, 1.8, 31.53], [-2.54, 3.67, 31.48], [-9.48, 1.8, 31.52], [-7.53, 3.65, 31.48], [-1.02, 0.19, 30.72], [-6.02, 0.16, 30.86], [-2.62, 1.7, 29.52], [-4.13, 4.38, 29.33], [-7.86, 1.32, 29.38], [-9.53, 3.79, 29.56], [-3.37, 2.92, 28.3], [-1.81, 3.91, 28.49], [-5.02, 2.18, 28.95], [-8.81, 2.59, 28.29], [-7.19, 3.54, 28.56], [-0.22, 1.49, 28.65], [-4.03, 3.92, 26.76], [-3.39, 1.51, 26.99], [-9.16, 3.85, 26.87], [-8.45, 1.41, 26.78], [-5.96, 0.37, 27.98]], "relaxed_positions_A": [[-3.86, 0.21, 7.13], [-3.68, 2.8, 7.13], [-4.67, 3.99, 8.27], [-2.87, 1.4, 8.27], [-1.26, 0.17, 8.86], [-1.25, 2.76, 8.86], [-3.74, 0.06, 9.61], [-3.81, 2.64, 9.61], [-0.28, 1.4, 10.23], [-2.24, 3.99, 10.23], [-0.88, 4.88, 11.35], [-1.64, 2.29, 11.35], [-4.17, 1.37, 12.01], [-3.37, 3.96, 12.01], [-4.81, 4.83, 13.11], [-2.74, 2.24, 13.11], [-1.29, 1.0, 13.84], [-1.23, 3.58, 13.84], [-3.74, 0.89, 14.4], [-3.81, 3.47, 14.4], [-0.22, 2.23, 15.13], [-2.29, 4.81, 15.13], [-0.86, 0.5, 16.26], [-1.65, 3.08, 16.26], [-4.17, 2.21, 16.87], [-3.38, 4.8, 16.87], [-4.81, 0.48, 18.0], [-2.74, 3.06, 18.0], [-1.29, 1.82, 18.73], [-1.23, 4.41, 18.73], [-3.74, 1.71, 19.29], [-3.81, 4.3, 19.29], [-0.22, 3.05, 20.02], [-2.29, 0.46, 20.02], [-0.87, 1.33, 21.16], [-1.65, 3.9, 21.14], [-4.16, 3.03, 21.75], [-3.39, 0.43, 21.76], [-4.78, 1.32, 22.87], [-2.76, 3.88, 22.89], [-1.26, 2.65, 23.67], [-1.23, 0.05, 23.55], [-3.77, 2.57, 24.16], [-3.77, 5.16, 24.21], [-0.29, 4.01, 24.92], [-2.26, 1.28, 24.89], [-1.57, 2.8, 26.19], [-1.14, 5.35, 26.05], [-8.89, 0.21, 7.13], [-8.71, 2.8, 7.13], [-9.71, 3.99, 8.27], [-7.91, 1.4, 8.27], [-6.3, 0.17, 8.86], [-6.28, 2.76, 8.86], [-8.77, 0.06, 9.61], [-8.84, 2.64, 9.61], [-5.31, 1.4, 10.23], [-7.27, 3.99, 10.23], [-5.91, 4.88, 11.35], [-6.67, 2.29, 11.35], [-9.21, 1.37, 12.01], [-8.4, 3.96, 12.01], [-9.84, 4.83, 13.11], [-7.77, 2.24, 13.11], [-6.32, 1.0, 13.84], [-6.26, 3.58, 13.84], [-8.77, 0.89, 14.4], [-8.84, 3.47, 14.4], [-5.26, 2.23, 15.13], [-7.32, 4.81, 15.13], [-5.9, 0.5, 16.26], [-6.68, 3.08, 16.26], [-9.2, 2.21, 16.87], [-8.41, 4.8, 16.87], [-9.84, 0.48, 18.0], [-7.77, 3.06, 18.0], [-6.32, 1.82, 18.73], [-6.26, 4.41, 18.73], [-8.77, 1.71, 19.29], [-8.84, 4.3, 19.29], [-5.26, 3.05, 20.02], [-7.32, 0.46, 20.02], [-5.89, 1.32, 21.13], [-6.7, 3.91, 21.13], [-9.2, 3.03, 21.78], [-8.42, 0.45, 21.77], [-9.81, 1.34, 22.91], [-7.8, 3.91, 22.89], [-6.33, 2.65, 23.53], [-6.25, 0.06, 23.54], [-8.79, 2.59, 24.25], [-8.83, 5.17, 24.23], [-5.34, 3.89, 24.88], [-7.23, 1.35, 24.88], [-6.11, 2.42, 26.02], [-6.42, 5.01, 26.0], [-0.53, -0.43, 42.8], [-2.17, 3.2, 43.04], [-4.04, 1.4, 43.03], [-7.08, 2.91, 43.04], [-8.95, 1.12, 43.03], [-3.2, 2.33, 41.64], [-1.82, 0.99, 41.48], [-4.45, 3.74, 41.52], [-7.9, 1.99, 41.64], [-6.66, 0.58, 41.52], [-9.28, 3.34, 41.47], [-4.16, 1.34, 40.34], [-2.09, 3.34, 40.43], [-9.0, 0.99, 40.41], [-6.93, 2.98, 40.35], [-0.53, -0.42, 39.26], [-5.56, -0.42, 39.36], [-2.06, 1.22, 38.44], [-3.99, 3.15, 38.45], [-7.09, 1.22, 38.44], [-9.02, 3.15, 38.45], [-3.02, 2.19, 37.11], [-1.67, 3.55, 37.11], [-4.38, 0.82, 37.11], [-8.06, 2.19, 37.11], [-6.71, 3.55, 37.11], [-9.41, 0.82, 37.11], [-3.99, 3.16, 35.79], [-2.06, 1.22, 35.78], [-9.02, 3.16, 35.79], [-7.09, 1.22, 35.78], [-0.51, -0.4, 34.87], [-5.54, -0.4, 34.87], [-2.04, 3.17, 33.94], [-4.01, 1.21, 33.95], [-7.07, 3.17, 33.94], [-9.04, 1.21, 33.95], [-3.03, 2.18, 32.63], [-1.69, 0.82, 32.63], [-4.36, 3.55, 32.63], [-8.06, 2.18, 32.63], [-6.72, 0.82, 32.63], [-9.4, 3.55, 32.63], [-3.97, 1.21, 31.29], [-2.11, 3.15, 31.27], [-9.03, 1.26, 31.29], [-7.02, 3.12, 31.32], [-0.9, 0.02, 30.4], [-5.22, -0.81, 30.36], [-2.17, 1.63, 28.96], [-3.27, 4.53, 28.9], [-7.29, 1.43, 29.13], [-9.04, 3.72, 29.7], [-2.7, 3.0, 27.82], [-1.08, 3.83, 28.41], [-4.44, 2.49, 28.67], [-8.43, 2.67, 28.27], [-6.89, 3.78, 28.42], [0.26, 1.5, 28.75], [-3.97, 3.93, 26.57], [-3.42, 1.38, 26.69], [-9.07, 3.81, 26.81], [-8.39, 1.42, 26.72], [-5.42, 0.57, 27.89]], "largest_force_eV_per_A": 0.079}, "notes_on_the_results": {"warnings": ["The interface has rearranged, moving an atom of Ag in AgTaF₆ by 2.2 Å. The work includes that, and another search could end elsewhere."]}, "run_times": ["structure search with the learned potential PET-MAD and D3 (160 atoms): 453 s on 16 vCPUs (AMD EPYC).", "r²SCAN+rVV10 potentials and edges of a bulk crystal in our DFT code, 2 runs (12 to 16 atoms): 6 to 7 s each on 16 vCPUs (AMD EPYC).", "HSE06 band edges of a bulk crystal in our DFT code, 2 runs (12 to 16 atoms): 8 to 9 s each on 16 vCPUs (AMD EPYC).", "r²SCAN+rVV10 relaxation of a slab in our DFT code, 3 runs (64 to 160 atoms): 66 to 1,080 s each on 16 vCPUs (AMD EPYC, Intel Xeon).", "r²SCAN+rVV10 single point of a slab in our DFT code, 3 runs (64 to 160 atoms): 28 to 158 s each on 16 vCPUs (AMD EPYC, Intel Xeon)."]}